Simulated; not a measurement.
{"formula": "Bi2Sb3", "space_group": "Cm", "property": "plasma frequency and Fermi velocity", "method": {"name": "r²SCAN+rVV10", "program": "The DFT code and BoltzTraP2 26.3.1", "known_error": "In our tests on 28 metals, its plasma frequencies missed the measured ones by 13% in the median and were mostly too high, most of all in the magnets Fe and FeSn, at 1.7 and 2.6 times the measured."}, "notes": ["BoltzTraP2 interpolated the bands from 11434 irreducible k-points. The sums over the Fermi surface are at 300 K, without spin–orbit coupling. The plasma frequency is Drude's, unscreened. All electrons are taken to have one mean free path λ, which isn't calculated. Correlations that make electrons heavier are left out."], "caution": "Some of these results are doubtful; see the notes after them.", "values": {"plasma_frequency_eV": 0.78, "rms_fermi_velocity_1e5_m_per_s": 4.51, "resistivity_times_mean_free_path_1e-16_ohm_m2": 388, "lowest_plasma_frequency_eV": 0.7, "highest_plasma_frequency_eV": 0.91, "resistivity_times_mean_free_path_along_best_axis_1e-16_ohm_m2": 286, "resistivity_times_mean_free_path_along_worst_axis_1e-16_ohm_m2": 488}, "structure": {"cell": {"a": 7.637, "b": 22.05, "c": 4.645, "beta": 123.2}, "sites": [["Bi", "4b", 0, 0.0998, 0], ["Bi", "4b", 0.001, 0.3013, -0.0004], ["Sb", "2a", 0.5058, 0, 0.0121], ["Sb", "2a", 0.9611, 0, 0.4013], ["Sb", "4b", 0.4698, 0.0972, 0.4015], ["Sb", "4b", 0.4694, 0.2992, 0.4031]], "relaxed_in": "r²SCAN+rVV10", "starting_structure": "a guess, made by putting other elements into another crystal's structure, and relaxing or resizing it with learned potentials"}, "ground_state": {"method": "r²SCAN+rVV10", "program": "dft", "energy_above_hull_meV_per_atom": 6, "magnetic_order": "none"}, "notes_on_the_results": {"notes": ["The plasma frequency is 0.91 eV normal to the ab plane, 0.72 along a and 0.70 along b, with a root mean square of 0.78. On their own k-mesh, these sums have 0.038 states per eV and atom at the Fermi level.", "The resistivity times λ is 286 × 10⁻¹⁶ Ω m² normal to the ab plane, 459 along a and 488 along b, with a harmonic mean of 388.", "In this method it has few carriers, whose number rests on a slight overlap of the bands, so these figures are only rough.", "The remaining notes are on the crystal's structure and ground state.", "The ground state's bands, in r²SCAN+rVV10, touch or overlap only slightly, and that functional can close a real gap."]}, "run_times": {"this_property": ["r²SCAN+rVV10 single point with band energies, 18 runs (10 atoms, 80 k-points): from 16 s (bands at 84 k-points) to 2.4 min (bands at 1,906 k-points) on 16 vCPUs (AMD EPYC), summing to 25 min.", "BoltzTraP2, band interpolation and Boltzmann transport, 4 runs (10 atoms): from 5 s (5 bands, 84 irreducible k-points) to 11 s (6 bands, 1,420 irreducible k-points) on 4 vCPUs (AMD EPYC), summing to 31 s.", "BoltzTraP2, band interpolation and Boltzmann transport, 2 runs (10 atoms, 7 bands): 41 s (3,962 irreducible k-points) and 6.5 min (11,434 irreducible k-points) on 32 vCPUs (AMD EPYC).", "Together these used 10 vCPU-hours."]}}